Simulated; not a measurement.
{"property": "local vibrational modes of a defect", "host": "cuprite Cu₂O", "formula": "Cu2O", "defect": "N on a site of O paired with an interstitial H", "symbol": "N_O–H_i", "charge": "0", "space_group_of_the_host": "Pn-3m", "series": ["Local modes of an interstitial H paired with another defect, in cuprite Cu₂O", "Local modes of N_O–H_i in cuprite Cu₂O, by charge", "Local modes of N_O–H_i(0) across hosts"], "method": "Every value is calculated by DFT, and not measured, in the plane-wave PAW program VASP 6.6.1, and is in the meta-GGA r²SCAN unless it's under another method's name. The cell has 72 sites, on the lattice of r²SCAN in our DFT code, with one mean-value k-point, a cutoff of 500 eV and the PAW files Cu_GW, H_GW, N_GW_new and O_GW_new. Each run began with a rough one in PBEsol. The form and spin that it starts from were the lowest at this charge in HSE06, in a search of many sites, shapes and spins in our DFT code, on an earlier build, in which this charge is stable for some Fermi levels. That leaves out states whose carrier spreads into the host's bands. Such a search misses a lower form in about 4% of cases. r²SCAN relaxed that start, and moved each light atom (H#2 and N#1) by ±0.02 Å along three axes. The other force constants began as the perfect supercell's in r²SCAN, with guessed springs for new bonds. Those that a local mode needs were then calculated, by further moves along it, until at least 95% of it lay along calculated moves. That analysis is by our own code. To compare methods, the screened hybrid HSE06 and the GGAs PBEsol and RPBE were each set to relax the defect in that cell, and to move it there along the highest of those modes, up to three (only the highest of a degenerate set), allowing for a small change in their shape. All keep that one lattice. Each method's own would change its values. A stretch's anharmonic levels solve Schrödinger's equation on r²SCAN's curve along that mode alone. That leaves out its coupling to bends, rotation and the neighbours' own motion, which matters most for H between two atoms or in a strong hydrogen bond. There is no dispersion term, spin–orbit coupling, temperature or zero-point expansion of the lattice.", "lab_check": "For modes of H, r²SCAN passed a check against 43 measured lines, mostly stretches, in Si, Ge, III–V and II–VI compounds and oxides. Taking the anharmonic fundamental where one is given, it was 3.3% off on average and 12% at worst, and its changes between defects in one host were 15% off, with the right sign in all 61 that were over 3%. Ten of those stretches have only a harmonic value, which was 5% too high on average. With the same anharmonic shifts, HSE06 was about 4% off (mostly too high), PBEsol 6% (mostly too low) and RPBE 3%. For modes of heavier atoms, r²SCAN passed a check against 45 measured lines in semiconductors, with none in an oxide. It found no mode for one. Its harmonic values of the rest were 2.0% off on average and 9% at worst, and its changes between defects in one host were 8% off, with the right sign in 269 of the 270 that were over 3%. HSE06 was about 2% off, and PBEsol and RPBE 3 to 4% too low. Over both H and heavier atoms, 45 isotope shifts were 4.6% off. Most of the measured lines were read in abstracts, reviews and tables, and no mode in a gap of the host's bands was among them.", "known_error": "In 95 defects in oxides, nitrides and other crystals with wide gaps, a cell of about twice this size changed local modes by 0.5% on average and 2.6% at most, but for one that relaxed otherwise. A 2×2×2 k-mesh changed those of about 120 defects by 0.2% on average and 3% at most. Harder PAW files at 950 eV changed 115 defects' modes by 0.5% on average and 7% at most. Moving every atom changed three defects' by at most 0.2%. A mode near a band's edge can count as local in one cell and not in another, and one can be missed if it's weakly localised, above all in a gap, or if it lies mostly on a displaced neighbour. Under 1,000 cm⁻¹ HSE06's values, which come from its forces, are now and then rough. ", "definitions": "A local mode here lies outside the perfect crystal's phonon bands (over 1% above their top, or in a gap and 2.5% clear of them), and has at least 30% of its kinetic energy on the light atoms and their neighbours. The defect's other atoms may have modes of their own, which are given apart, and only where they were calculated and lie over 2% above the bands. The point group is that of the atoms within about 3 Å of the defect, to 0.05 Å. Modes that it makes degenerate are given as one, at their mean, since the cell's shape and its k-points can split them, and can lower the point group too. Wavenumbers are harmonic unless they're called anharmonic, and are for each element's commonest isotope. Whether a mode shows in infrared absorption or Raman scattering isn't calculated. A light atom's force constants and own wavenumbers are with every other atom held, along its three principal axes, and aren't lines of a spectrum. Its quartiles are those of the wavenumbers among which its kinetic energy along that axis is shared once all atoms move. Inside the host's bands these are rough, since they rest mostly on the perfect crystal's force constants, and are no sharp lines. A small v is a vacancy.", "notes": ["In the search r²SCAN preferred a somewhat different structure, so in r²SCAN this one may be metastable."], "structure_in_r²SCAN": {"shape": "One N lies 0.32 Å from a 4-fold site of O, with 1 H at 1.05 Å and 4 Cu at 1.84 to 1.92 Å. One H lies between the sites, with 1 N at 1.05 Å and 3 Cu at 1.98 to 2.32 Å. Those two atoms are 1.05 Å apart.", "point_group": "Cs", "atoms_Å": {"N#1": "0.000 0.000 0.000", "H#2": "-1.000 0.221 0.216", "Cu#3": "1.190 0.989 0.992", "Cu#4": "0.932 -1.140 -1.141", "Cu#5": "-0.548 -1.550 0.991", "Cu#6": "-0.546 0.989 -1.554", "O#7": "0.266 -4.562 4.170", "O#8": "2.150 -2.146 -2.145", "O#9": "-1.831 -2.410 2.057", "O#10": "-3.982 -0.079 3.935", "O#11": "-1.833 2.054 -2.410"}, "largest_force_left_eV/Å": 0.007}, "electrons_in_r²SCAN": {"net_spin_μB": 0, "least_gap_within_one_spin_at_the_k_point_eV": 1.28, "energies_of_other_net_spins_above_it_unrelaxed_eV": {"2 μB": 1.23}}, "top_of_the_host's_phonon_bands_in_r²SCAN": "648 cm⁻¹, from the force constants of a perfect cell of 120 sites. Those lack the long-range field of the longest longitudinal optical waves, which may lie higher, or in a gap. Without that field a gap among the optical bands can also close, and a mode in it then isn't listed.", "local_modes": [{"r²SCAN_wavenumber_cm⁻¹": 2983, "degeneracy": 1, "lies": "360% above the host's phonon bands", "motion": "It mainly stretches N#1–H#2.", "shares_of_its_kinetic_energy": {"H#2": 0.94, "N#1": 0.07}, "moves_for_a_longest_of_1": {"N#1": "0.07 -0.02 -0.01", "H#2": "-0.95 0.23 0.22"}, "changes_of_bonds_with_those_moves": {"N#1–H#2": 1.07, "H#2–Cu#6": 0.33, "H#2–Cu#5": 0.33}, "direction_of_H#2's_move": "18° from a ⟨100⟩ direction", "isotopes_in_r²SCAN": [{"change": "D in place of H at H#2", "wavenumber_cm⁻¹": 2179, "shift_cm⁻¹": -804.0, "ratio_of_H's_to_D's": 1.369}, {"change": "¹⁵N in place of ¹⁴N at N#1", "wavenumber_cm⁻¹": 2976, "shift_cm⁻¹": -6.4}], "anharmonic_in_r²SCAN": {"fundamental_cm⁻¹": 2734, "change_from_the_harmonic_%": -8.3, "first_overtone_cm⁻¹": 5193, "fundamental_with_D_cm⁻¹": 2048, "ratio_of_H's_to_D's": 1.335, "change_in_N#1–H#2_in_Å_and_energy_in_eV": ["-0.279 2.527", "-0.140 0.426", "0.000 0.000", "0.140 0.212", "0.279 0.603", "0.419 0.969", "0.558 1.247"], "notes": ["Of the terms that are left out, the neighbours' giving way to its mean pull would by itself lower it by roughly 2%."]}, "by_method_cm⁻¹": {"r²SCAN": 2983, "HSE06": 3109, "PBEsol": 2821, "RPBE": 3048}, "methods'_range_as_%_of_their_mean": 9.6}, {"r²SCAN_wavenumber_cm⁻¹": 887, "degeneracy": 1, "lies": "37% above the host's phonon bands", "motion": "H#2 moves across its bond to N#1: a bend, or wag.", "shares_of_its_kinetic_energy": {"H#2": 0.95, "N#1": 0.03}, "moves_for_a_longest_of_1": {"H#2": "0.00 -0.70 0.72"}, "changes_of_bonds_with_those_moves": {"H#2–Cu#6": 0.92, "H#2–Cu#5": -0.91}, "direction_of_H#2's_move": "1° from a ⟨110⟩ direction", "isotopes_in_r²SCAN": [{"change": "D in place of H at H#2", "no_value": "It then mixes with other modes, or no longer counts as local."}, {"change": "¹⁵N in place of ¹⁴N at N#1", "wavenumber_cm⁻¹": 886, "shift_cm⁻¹": -0.8}], "by_method_cm⁻¹": {"r²SCAN": 887, "HSE06": 882, "PBEsol": 844, "RPBE": 838}, "methods'_range_as_%_of_their_mean": 5.7}, {"r²SCAN_wavenumber_cm⁻¹": 806, "degeneracy": 1, "lies": "24% above the host's phonon bands", "motion": "H#2 moves across its bond to N#1: a bend, or wag.", "shares_of_its_kinetic_energy": {"H#2": 0.64, "N#1": 0.34}, "moves_for_a_longest_of_1": {"N#1": "-0.04 -0.13 -0.14", "H#2": "0.33 0.68 0.65"}, "changes_of_bonds_with_those_moves": {"H#2–Cu#6": 0.25, "H#2–Cu#5": 0.28, "N#1–Cu#3": 0.19, "N#1–Cu#4": -0.16}, "direction_of_H#2's_move": "16° from a ⟨111⟩ direction", "isotopes_in_r²SCAN": [{"change": "D in place of H at H#2", "no_value": "It then mixes with other modes, or no longer counts as local."}, {"change": "¹⁵N in place of ¹⁴N at N#1", "wavenumber_cm⁻¹": 797, "shift_cm⁻¹": -8.7}], "by_method_cm⁻¹": {"r²SCAN": 806, "HSE06": 760, "PBEsol": 776, "RPBE": 791}, "methods'_range_as_%_of_their_mean": 5.9}, {"r²SCAN_wavenumber_cm⁻¹": 502, "degeneracy": 1, "lies": "in the gap between the host's phonon bands, from 361 to 526 cm⁻¹", "shares_of_its_kinetic_energy": {"N#1": 0.44, "O#11": 0.15, "O#9": 0.15, "O#10": 0.07, "O#7": 0.07, "O#8": 0.06}, "moves_for_a_longest_of_1": {"N#1": "0.04 0.69 -0.72", "H#2": "0.02 -0.47 0.41", "O#7": "-0.05 0.31 -0.18", "O#8": "-0.01 -0.23 0.25", "O#9": "-0.24 -0.28 0.40", "O#10": "0.06 0.17 -0.32", "O#11": "0.23 -0.40 0.30"}, "changes_of_bonds_with_those_moves": {"H#2–Cu#6": 0.5, "H#2–Cu#5": -0.54, "N#1–Cu#5": 0.98, "N#1–Cu#6": -0.96}, "direction_of_N#1's_move": "2° from a ⟨110⟩ direction", "isotopes_in_r²SCAN": [{"change": "¹⁵N in place of ¹⁴N at N#1", "wavenumber_cm⁻¹": 493, "shift_cm⁻¹": -9.5}]}, {"r²SCAN_wavenumber_cm⁻¹": 492, "degeneracy": 1, "lies": "in the gap between the host's phonon bands, from 361 to 526 cm⁻¹", "shares_of_its_kinetic_energy": {"N#1": 0.66, "Cu#4": 0.1, "O#8": 0.07, "H#2": 0.06}, "moves_for_a_longest_of_1": {"N#1": "-0.78 0.28 0.24", "H#2": "-0.63 0.54 0.56", "Cu#3": "0.05 0.03 0.03", "Cu#4": "0.09 -0.09 -0.09", "O#7": "-0.06 0.00 0.02", "O#8": "0.19 -0.14 -0.13", "O#9": "-0.02 -0.09 0.07", "O#10": "-0.06 0.02 -0.01", "O#11": "-0.02 0.05 -0.08"}, "changes_of_bonds_with_those_moves": {"H#2–Cu#6": 0.43, "H#2–Cu#5": 0.41, "N#1–Cu#3": 0.3, "N#1–Cu#4": 0.86, "N#1–Cu#5": -0.13, "N#1–Cu#6": -0.19}, "direction_of_N#1's_move": "25° from a ⟨100⟩ direction", "isotopes_in_r²SCAN": [{"change": "D in place of H at H#2", "wavenumber_cm⁻¹": 467, "shift_cm⁻¹": -25.3, "ratio_of_H's_to_D's": 1.054}, {"change": "¹⁵N in place of ¹⁴N at N#1", "wavenumber_cm⁻¹": 481, "shift_cm⁻¹": -11.1}]}], "light_atoms_in_r²SCAN": [{"atom": "H#2", "neighbours_Å": {"N#1": 1.047, "Cu#6": 1.982, "Cu#5": 1.986}, "principal_axes": [{"axis": "-0.95 0.23 0.22", "force_constant_eV/Å²": 30.9, "own_wavenumber_cm⁻¹": 2887, "quartiles_cm⁻¹": [2980, 2980, 2980]}, {"axis": "0.00 -0.70 0.72", "force_constant_eV/Å²": 2.82, "own_wavenumber_cm⁻¹": 872, "quartiles_cm⁻¹": [890, 890, 890]}, {"axis": "0.32 0.68 0.66", "force_constant_eV/Å²": 1.98, "own_wavenumber_cm⁻¹": 732, "quartiles_cm⁻¹": [620, 810, 810]}], "harmonic_zero_point_energy_saved_by_D_meV": 79}, {"atom": "N#1", "neighbours_Å": {"H#2": 1.047, "Cu#3": 1.838, "Cu#4": 1.863, "Cu#5": 1.92, "Cu#6": 1.921}, "principal_axes": [{"axis": "-0.96 0.20 0.20", "force_constant_eV/Å²": 40.0, "own_wavenumber_cm⁻¹": 881, "quartiles_cm⁻¹": [490, 490, 490]}, {"axis": "0.29 0.68 0.68", "force_constant_eV/Å²": 21.3, "own_wavenumber_cm⁻¹": 644, "quartiles_cm⁻¹": [560, 620, 810]}, {"axis": "0.00 -0.71 0.71", "force_constant_eV/Å²": 12.9, "own_wavenumber_cm⁻¹": 501, "quartiles_cm⁻¹": [500, 500, 520]}]}], "bonds_by_method_Å": {"N#1–H#2": {"r²SCAN": 1.047, "HSE06": 1.041, "PBEsol": 1.066, "RPBE": 1.044}}, "host_crystal": {"primitive_cell_Å": ["4.2470 0.0000 0.0000", "0.0000 4.2470 0.0000", "0.0000 0.0000 4.2470"], "supercell_matrices": {"72 sites": [[2, -1, -1], [-2, -1, -1], [1, 1, -2]]}}, "run_times": ["r²SCAN relaxation, force constants and local modes, in VASP, in the small cell (73 atoms): 5,159 s on 16 vCPUs (Intel Xeon).", "HSE06 relaxation and displacements, in VASP, in the small cell (73 atoms): 5,617 s on 32 vCPUs (AMD EPYC).", "PBEsol relaxation and displacements, in VASP, in the small cell (73 atoms): 542 s on 16 vCPUs (AMD EPYC).", "RPBE relaxation and displacements, in VASP, in the small cell (73 atoms): 1,396 s on 16 vCPUs (AMD EPYC).", "r²SCAN single point at another spin, in VASP, in the small cell (73 atoms): 299 s on 16 vCPUs (Intel Xeon)."]}